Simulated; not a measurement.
{"material": "Fm-3m PbTe(100) on P-42₁m BaSe₃(001)", "family": "junctions of semiconductors and insulators", "design": {"substrate": "BaSe3", "film": "PbTe", "fit": 1}, "method": "One abrupt interface between two stoichiometric slabs in vacuum, at 0 K, with the film strained to the substrate. Indices are on the axes of each space group's standard setting. Each crystal was relaxed beforehand in r²SCAN+rVV10 in VASP. The learned potential PET-MAD ranked its faces and endings, and with D3 chose the arrangement, and but for magnetic metals and some other magnets set the film's thinning and inner displacements and each slab's far face, which DFT holds as they are. r²SCAN+rVV10 in our DFT code (PAW, 480 eV, dipole correction) relaxed up to 6 Å on each side of the interface, and the same atoms of each slab alone, for up to three pairs of endings. The values are those of the pair with the highest work of separation less the cost of its two cuts, which is the potential's less what the bare slabs gain in DFT. Band edges are those of the unstrained bulk crystals in HSE06, plus any spin–orbit shift, lined up by the atoms' potentials in each slab's middle, and followed to the interface along any field there. The spin–orbit shifts of PbTe are HSE06's own, on that build. They're how far the whole zone's edges move, against the mean potential, when the coupling is turned on. The spin–orbit shifts of BaSe₃ are from r²SCAN in VASP.", "check_against_measurements": {"summary": "The valence offsets were compared with published measurements on 103 pairs, whatever face was measured, and the conduction offsets on 40, many of them derived from measured gaps. They were 0.91 and 0.93 eV off (root mean square). Half of the valence offsets were within 0.38 eV, but 19 missed by over 1 eV, and the worst by 3.9 eV. Sorted afterwards, those with a face that is said to be made neutral by a partly filled plane, or with a warning of a field, did no better than predicting no change, and those with a gap of over 6 eV were about 1.2 eV off. The work and the dipole are unchecked. About a fifth of the library was added after this comparison: most of its magnets, ordered alloys and semimetals, every crystal of over 24 atoms, and those with Pr, Nd or a noble gas.", "properties": {"valence offset": {"bar": "missed, with a mean error in a change of 0.92 eV, against a bar of 0.35 and 1.76 for predicting no change", "least_change_taken_as_resolved": "0.95 eV"}, "conduction offset": {"bar": "missed, with a mean error in a change of 0.70 eV, against a bar of 0.35 and 1.42 for predicting no change", "least_change_taken_as_resolved": "0.95 eV"}}}, "known_limit": "Our DFT code often warns that a k-mesh, which is shifted off Γ, lacks the crystal's symmetry. For 107 bulk crystals with that warning, the HSE06 gaps were within 0.1 eV of VASP's. Its effect on the slabs is untested.", "warnings": ["Nothing tests how far the two crystals would react in time, or whether this interface could be grown. Other faces, endings or oxygen contents can give very different values."], "caution": "Some of these results are doubtful; see the notes after them.", "substrate": {"formula": "BaSe3", "space_group": "P-42_1m", "lattice_lengths_A": [7.308, 7.308, 4.229], "face": "(001)", "cells_in_the_ending": 1, "outer_planes_before_relaxing": "Se₂, Se at 1.3 Å, Ba₂ at 2.1 Å, Se at 2.8 Å (the cut goes through a plane of Se₄, and leaves it partly filled, with Se₂)", "on_the_relaxed_bare_face": "each element's outermost atom lies at a depth of 0.0 Å for Se and 1.9 Å for Ba", "hse06_gap_eV": 1.85, "r2scan_rvv10_gap_without_spin_orbit_coupling_eV": 1.33, "spin_orbit_coupling_included": true, "bare_ionisation_energy_eV": 6.43, "bare_electron_affinity_eV": 4.57}, "film": {"formula": "PbTe", "space_group": "Fm-3m", "lattice_lengths_A": [6.508, 6.508, 6.508], "face": "(100)", "cells_in_the_ending": 1, "outer_planes_before_relaxing": "PbTe, PbTe at 3.3 Å", "on_the_relaxed_bare_face": "each element's outermost atom lies at a depth of 0.0 Å for Te and 0.1 Å for Pb", "note": "The lattice lengths are the unstrained crystal's, and the bare levels the strained film's.", "hse06_gap_eV": 0.2, "r2scan_rvv10_gap_without_spin_orbit_coupling_eV": 1.03, "spin_orbit_coupling_included": true, "bare_ionisation_energy_eV": 4.71, "bare_electron_affinity_eV": 4.51}, "fit": "5 cells of PbTe(100) on 2 of BaSe₃(001), with [031] along [110], in 106.8 Å² and 166 atoms; the film is strained by +0.4% and +0.4% in the plane and +0.2% along its normal", "values": {"valence_offset_eV": 1.4, "conduction_offset_eV": -0.25, "work_of_separation_J_per_m2": 0.31, "shortest_distance_across_A": 2.99, "interface_dipole_eV": -0.32, "alignment": "straddling (type I), with the lower conduction edge in PbTe and the higher valence edge in PbTe"}, "standard_errors": {}, "definitions": {"valence_offset_eV": "The film's valence edge less the substrate's.", "conduction_offset_eV": "The film's conduction edge less the substrate's.", "work_of_separation_J_per_m2": "The energy to part the interface into two relaxed slabs, with the film still strained.", "shortest_distance_across_A": "The shortest distance between an atom of the substrate and one of the film.", "interface_dipole_eV": "How far joining raises the film's levels against the substrate's, from where a common vacuum level puts them."}, "search": ["the learned potential PET-MAD, with D3's dispersion, relaxed 32 placings, and has a work of separation of 0.36 J/m² for this one", "BaSe₃ ends, before relaxing and in one cell of its face, in Se₂, Se at 1.3 Å, Ba₂ at 2.1 Å, Se at 2.8 Å (the cut goes through a plane of Se₄, and leaves it partly filled, with Se₂)", "PbTe ends, before relaxing and in one cell of its face, in PbTe, PbTe at 3.3 Å"], "other_endings": [], "bonding": "shortest distance across 2.99 Å (Te–Se, the film's atom first); contacts within 1.17 times their covalent radii and 0.7 Å of both atoms' shortest: Te–Se 0.9 per nm² at 2.99 Å", "structure": {"cell_A": [[7.308, 7.308, 0.0], [-7.308, 7.308, 0.0], [0.0, 0.0, 60.48]], "symbols": "Se Se Se Ba Ba Se Se Se Se Se Se Ba Ba Se Se Se Se Se Se Ba Ba Se Se Se Se Se Se Ba Ba Se Se Se Se Se Se Ba Ba Se Se Se Se Se Se Ba Ba Se Se Se Se Se Se Ba Ba Se Se Se Se Se Se Ba Ba Se Se Se Se Se Se Ba Ba Se Se Se Se Se Se Ba Ba Se Se Se Se Se Se Ba Ba Se Se Se Se Se Se Ba Ba Se Se Se Pb Te Pb Te Pb Te Pb Te Pb Te Pb Te Pb Te Pb Te Pb Te Pb Te Pb Te Pb Te Pb Te Pb Te Pb Te Pb Te Pb Te Pb Te Pb Te Pb Te Pb Te Pb Te Pb Te Pb Te Pb Te Pb Te Pb Te Pb Te Pb Te Pb Te Pb Te Pb Te Pb Te Pb Te Pb Te", "substrate_atoms": 96, "positions_from_the_learned_potential_A": [[1.35, 5.03, 6.52], [-1.37, 9.6, 6.51], [-0.01, 3.66, 7.9], [-0.0, 0.02, 8.43], [3.65, 3.67, 8.43], [-3.65, 7.32, 9.28], [-5.09, 8.74, 10.52], [5.09, 5.88, 10.51], [1.41, 5.07, 10.68], [-1.42, 9.54, 10.69], [0.0, 3.65, 11.99], [0.0, 0.0, 12.71], [3.65, 3.65, 12.71], [-3.65, 7.31, 13.44], [-5.05, 8.7, 14.77], [5.05, 5.91, 14.77], [1.4, 5.05, 14.88], [-1.4, 9.56, 14.88], [0.0, 3.65, 16.22], [0.0, 0.0, 16.94], [3.65, 3.65, 16.94], [-3.65, 7.31, 17.67], [-5.05, 8.7, 19.0], [5.05, 5.91, 19.0], [1.4, 5.05, 19.11], [-1.4, 9.56, 19.11], [0.0, 3.65, 20.45], [0.0, 0.0, 21.17], [3.65, 3.65, 21.17], [-3.65, 7.31, 21.89], [-5.05, 8.7, 23.23], [5.05, 5.91, 23.23], [1.4, 5.05, 23.34], [-1.4, 9.56, 23.34], [0.0, 3.65, 24.67], [0.0, 0.0, 25.4], [3.65, 3.65, 25.4], [-3.66, 7.31, 26.17], [-5.14, 8.69, 27.45], [5.07, 5.85, 27.42], [1.43, 5.11, 27.6], [-1.42, 9.49, 27.65], [-0.0, 3.69, 28.88], [7.14, 7.23, 29.66], [-3.74, 10.82, 29.57], [-3.7, 7.31, 30.26], [-5.26, 8.73, 31.52], [4.76, 5.76, 31.56], [1.35, 12.34, 6.52], [-1.37, 2.3, 6.51], [-0.01, 10.97, 7.9], [-0.0, 7.33, 8.43], [-3.66, 3.67, 8.43], [3.66, 7.32, 9.28], [2.22, 8.74, 10.52], [-2.22, 5.88, 10.51], [1.41, 12.38, 10.68], [-1.42, 2.24, 10.69], [-0.0, 10.96, 11.99], [0.0, 7.31, 12.71], [-3.65, 3.65, 12.71], [3.65, 7.31, 13.44], [2.26, 8.7, 14.77], [-2.26, 5.91, 14.77], [1.4, 12.36, 14.88], [-1.4, 2.26, 14.88], [-0.0, 10.96, 16.22], [0.0, 7.31, 16.94], [-3.65, 3.65, 16.94], [3.65, 7.31, 17.67], [2.26, 8.7, 19.0], [-2.26, 5.91, 19.0], [1.4, 12.36, 19.11], [-1.4, 2.26, 19.11], [-0.0, 10.96, 20.45], [0.0, 7.31, 21.17], [-3.65, 3.65, 21.17], [3.65, 7.31, 21.89], [2.26, 8.7, 23.23], [-2.26, 5.91, 23.23], [1.4, 12.36, 23.34], [-1.4, 2.26, 23.34], [-0.0, 10.96, 24.67], [0.0, 7.31, 25.4], [-3.65, 3.65, 25.4], [3.66, 7.3, 26.14], [2.28, 8.76, 27.48], [-2.22, 5.91, 27.51], [1.43, 12.39, 27.69], [-1.45, 2.23, 27.66], [-0.0, 10.93, 28.92], [0.14, 7.34, 29.65], [-3.59, 3.77, 29.68], [3.69, 7.3, 30.02], [2.49, 8.65, 31.66], [-2.15, 6.12, 31.67], [-0.01, 12.51, 53.82], [1.46, 9.57, 53.97], [1.47, 9.57, 50.85], [0.0, 12.49, 50.75], [0.0, 12.5, 47.46], [1.46, 9.57, 47.46], [1.46, 9.57, 44.2], [0.0, 12.5, 44.2], [0.0, 12.5, 40.94], [1.46, 9.57, 40.94], [1.49, 9.53, 37.56], [-0.02, 12.51, 37.68], [0.04, 12.47, 34.61], [1.37, 9.65, 34.49], [-2.93, 3.74, 53.82], [5.84, 8.11, 53.97], [5.85, 8.11, 50.85], [-2.92, 3.72, 50.75], [-2.92, 3.73, 47.46], [5.85, 8.11, 47.46], [5.85, 8.11, 44.2], [-2.92, 3.73, 44.2], [-2.92, 3.73, 40.94], [5.85, 8.11, 40.94], [5.83, 8.12, 37.56], [-2.93, 3.75, 37.64], [-2.8, 3.75, 34.52], [5.89, 8.22, 34.47], [-1.47, 8.13, 53.82], [-0.0, 5.18, 53.97], [0.01, 5.19, 50.85], [-1.46, 8.1, 50.75], [-1.46, 8.11, 47.46], [0.0, 5.19, 47.46], [0.0, 5.19, 44.2], [-1.46, 8.11, 44.2], [-1.46, 8.11, 40.94], [0.0, 5.19, 40.94], [0.08, 5.21, 37.48], [-1.46, 8.11, 37.65], [-1.43, 7.96, 34.47], [0.06, 5.16, 34.37], [2.92, 6.67, 53.82], [-2.93, 11.03, 53.97], [-2.92, 11.03, 50.85], [2.92, 6.64, 50.75], [2.93, 6.65, 47.46], [-2.92, 11.03, 47.46], [-2.92, 11.03, 44.2], [2.93, 6.65, 44.2], [2.93, 6.65, 40.94], [-2.92, 11.03, 40.94], [-2.95, 11.04, 37.54], [2.93, 6.66, 37.67], [3.21, 6.67, 33.99], [-2.89, 11.0, 34.46], [1.46, 2.28, 53.82], [-4.39, 6.65, 53.97], [-4.38, 6.65, 50.85], [1.46, 2.26, 50.75], [1.46, 2.26, 47.46], [-4.38, 6.65, 47.46], [-4.38, 6.65, 44.2], [1.46, 2.26, 44.2], [1.46, 2.26, 40.94], [-4.38, 6.65, 40.94], [-4.38, 6.68, 37.65], [1.45, 2.28, 37.71], [1.65, 2.15, 34.44], [-4.43, 6.61, 34.63]], "relaxed_positions_A": [[1.35, 5.03, 6.52], [-1.37, 9.6, 6.51], [-0.01, 3.66, 7.9], [-0.0, 0.02, 8.43], [3.65, 3.67, 8.43], [-3.65, 7.32, 9.28], [-5.09, 8.74, 10.52], [5.09, 5.88, 10.51], [1.41, 5.07, 10.68], [-1.42, 9.54, 10.69], [0.0, 3.65, 11.99], [0.0, 0.0, 12.71], [3.65, 3.65, 12.71], [-3.65, 7.31, 13.44], [-5.05, 8.7, 14.77], [5.05, 5.91, 14.77], [1.4, 5.05, 14.88], [-1.4, 9.56, 14.88], [0.0, 3.65, 16.22], [0.0, 0.0, 16.94], [3.65, 3.65, 16.94], [-3.65, 7.31, 17.67], [-5.05, 8.7, 19.0], [5.05, 5.91, 19.0], [1.4, 5.05, 19.11], [-1.4, 9.56, 19.11], [0.0, 3.65, 20.45], [0.0, 0.0, 21.17], [3.65, 3.65, 21.17], [-3.65, 7.31, 21.89], [-5.05, 8.7, 23.23], [5.05, 5.91, 23.23], [1.4, 5.05, 23.34], [-1.4, 9.56, 23.34], [0.0, 3.65, 24.67], [0.0, 0.0, 25.4], [3.65, 3.65, 25.4], [-3.65, 7.3, 26.08], [-5.11, 8.66, 27.38], [5.05, 5.85, 27.34], [1.41, 5.09, 27.63], [-1.4, 9.51, 27.68], [0.01, 3.7, 28.94], [7.0, 7.13, 29.77], [-3.78, 10.75, 29.65], [-3.69, 7.31, 30.2], [-5.3, 8.59, 31.46], [4.59, 5.73, 31.6], [1.35, 12.34, 6.52], [-1.37, 2.3, 6.51], [-0.01, 10.97, 7.9], [-0.0, 7.33, 8.43], [-3.66, 3.67, 8.43], [3.66, 7.32, 9.28], [2.22, 8.74, 10.52], [-2.22, 5.88, 10.51], [1.41, 12.38, 10.68], [-1.42, 2.24, 10.69], [0.0, 10.96, 11.99], [0.0, 7.31, 12.71], [-3.65, 3.65, 12.71], [3.65, 7.31, 13.44], [2.26, 8.7, 14.77], [-2.26, 5.91, 14.77], [1.4, 12.36, 14.88], [-1.4, 2.26, 14.88], [0.0, 10.96, 16.22], [0.0, 7.31, 16.94], [-3.65, 3.65, 16.94], [3.65, 7.31, 17.67], [2.26, 8.7, 19.0], [-2.26, 5.91, 19.0], [1.4, 12.36, 19.11], [-1.4, 2.26, 19.11], [0.0, 10.96, 20.45], [0.0, 7.31, 21.17], [-3.65, 3.65, 21.17], [3.65, 7.31, 21.89], [2.26, 8.7, 23.23], [-2.26, 5.91, 23.23], [1.4, 12.36, 23.34], [-1.4, 2.26, 23.34], [0.0, 10.96, 24.67], [0.0, 7.31, 25.4], [-3.65, 3.65, 25.4], [3.67, 7.3, 26.06], [2.3, 8.75, 27.39], [-2.24, 5.93, 27.44], [1.42, 12.36, 27.74], [-1.4, 2.25, 27.7], [-0.0, 10.92, 28.97], [0.26, 7.4, 29.76], [-3.55, 3.79, 29.78], [3.67, 7.34, 30.04], [2.48, 8.76, 31.78], [-2.12, 6.18, 31.64], [0.03, 12.54, 53.72], [1.49, 9.6, 53.87], [1.5, 9.6, 50.75], [0.04, 12.51, 50.65], [0.04, 12.52, 47.36], [1.5, 9.6, 47.36], [1.5, 9.6, 44.1], [0.04, 12.52, 44.1], [0.04, 12.52, 40.84], [1.5, 9.6, 40.84], [1.52, 9.54, 37.58], [0.01, 12.52, 37.58], [0.01, 12.58, 34.52], [1.39, 9.7, 34.39], [-2.89, 3.77, 53.72], [5.88, 8.13, 53.87], [5.89, 8.14, 50.75], [-2.89, 3.74, 50.65], [-2.89, 3.75, 47.36], [5.88, 8.14, 47.36], [5.88, 8.14, 44.1], [-2.89, 3.75, 44.1], [-2.89, 3.75, 40.84], [5.88, 8.14, 40.84], [5.88, 8.15, 37.5], [-2.89, 3.76, 37.56], [-2.86, 3.78, 34.47], [5.91, 8.24, 34.33], [-1.43, 8.16, 53.72], [0.03, 5.21, 53.87], [0.04, 5.21, 50.75], [-1.43, 8.13, 50.65], [-1.42, 8.14, 47.36], [0.04, 5.21, 47.36], [0.04, 5.21, 44.1], [-1.42, 8.14, 44.1], [-1.42, 8.14, 40.84], [0.04, 5.21, 40.84], [0.09, 5.23, 37.45], [-1.43, 8.13, 37.56], [-1.45, 8.02, 34.44], [0.06, 5.19, 34.18], [2.95, 6.69, 53.72], [-2.89, 11.06, 53.87], [-2.88, 11.06, 50.75], [2.96, 6.67, 50.65], [2.96, 6.68, 47.36], [-2.89, 11.06, 47.36], [-2.89, 11.06, 44.1], [2.96, 6.68, 44.1], [2.96, 6.68, 40.84], [-2.89, 11.06, 40.84], [-2.9, 11.07, 37.51], [2.96, 6.68, 37.51], [3.12, 6.73, 34.17], [-2.86, 11.02, 34.34], [1.49, 2.31, 53.72], [-4.35, 6.67, 53.87], [-4.34, 6.67, 50.75], [1.5, 2.28, 50.65], [1.5, 2.29, 47.36], [-4.35, 6.68, 47.36], [-4.35, 6.68, 44.1], [1.5, 2.29, 44.1], [1.5, 2.29, 40.84], [-4.35, 6.68, 40.84], [-4.36, 6.67, 37.57], [1.49, 2.3, 37.59], [1.6, 2.25, 34.47], [-4.41, 6.64, 34.52]], "largest_force_eV_per_A": 0.063}, "notes_on_the_results": {"warnings": ["BaSe₃'s bare levels, and so the dipole, are those of its partly filled plane, and may be far from a real surface's. So may the line-up, where the crystals hardly bond.", "Spin–orbit coupling may close or invert PbTe's gap, so its edges may be out by a few tenths of an eV.", "The comparison with measurements had no search of the whole zone, and took every spin–orbit shift from r²SCAN, so it doesn't test how the edges of PbTe are found here."]}, "run_times": ["structure search with the learned potential PET-MAD and D3 (166 atoms): 198 s on 16 vCPUs (AMD EPYC).", "r²SCAN+rVV10 potentials and edges of a bulk crystal in our DFT code, 2 runs (2 to 8 atoms): 6 to 8 s each on 16 vCPUs (AMD EPYC, Intel Xeon).", "HSE06 band edges of a bulk crystal in our DFT code, 2 runs (2 to 8 atoms): 7 to 23 s each on 16 vCPUs (AMD EPYC).", "r²SCAN+rVV10 relaxation of a slab in our DFT code, 3 runs (70 to 166 atoms): 63 to 1,178 s each on 16 vCPUs (Intel Xeon).", "r²SCAN+rVV10 single point of a slab in our DFT code, 3 runs (70 to 166 atoms): 45 to 465 s each on 16 vCPUs (AMD EPYC, Intel Xeon).", "HSE06 band edges of BaSe₃, at listed points and over the zone, in our DFT code (8 atoms): 22 s on 16 vCPUs (Intel Xeon).", "HSE06 band edges of PbTe, at listed points and over the zone, in our DFT code (2 atoms): 8 s on 16 vCPUs (AMD EPYC).", "HSE06 band edges of PbTe over the zone, without and with spin–orbit coupling, each started from r²SCAN, in our DFT code (2 atoms): 23 s on 16 vCPUs (Intel Xeon)."]}